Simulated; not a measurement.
{"formula": "Y2RhSn4", "space_group": "Amm2", "property": "plasma frequency and Fermi velocity", "method": {"name": "r²SCAN", "program": "The DFT code and BoltzTraP2 26.3.1", "known_error": "In our tests on 28 metals, its plasma frequencies missed the measured ones by 13% in the median and were mostly too high, most of all in the magnets Fe and FeSn, at 1.7 and 2.6 times the measured."}, "notes": ["BoltzTraP2 interpolated the bands from 216 irreducible k-points. The sums over the Fermi surface are at 300 K, without spin–orbit coupling. The plasma frequency is Drude's, unscreened. All electrons are taken to have one mean free path λ, which isn't calculated. Correlations that make electrons heavier are left out."], "values": {"plasma_frequency_eV": 3.69, "rms_fermi_velocity_1e5_m_per_s": 5.22, "resistivity_times_mean_free_path_1e-16_ohm_m2": 20.0, "lowest_plasma_frequency_eV": 2.59, "highest_plasma_frequency_eV": 4.38, "resistivity_times_mean_free_path_along_best_axis_1e-16_ohm_m2": 13.9, "resistivity_times_mean_free_path_along_worst_axis_1e-16_ohm_m2": 39.2}, "structure": {"cell": {"a": 4.458, "b": 4.471, "c": 17.355}, "sites": [["Y", "2a", 0, 0, 0], ["Y", "2b", 0.5, 0, 0.2128], ["Rh", "2a", 0, 0, 0.7924], ["Sn", "2a", 0, 0, 0.3681], ["Sn", "2a", 0, 0, 0.6466], ["Sn", "2b", 0.5, 0, 0.5376], ["Sn", "2b", 0.5, 0, 0.8678]], "relaxed_in": "r²SCAN", "starting_structure": "a guess, made by putting other elements into a structure that a learned potential had relaxed, and scaling its cell"}, "ground_state": {"method": "r²SCAN", "program": "dft", "energy_above_hull_meV_per_atom": 64, "magnetic_order": "none"}, "notes_on_the_results": {"notes": ["The plasma frequency is 4.38 eV along a, 3.87 along b and 2.59 along c, with a root mean square of 3.69. On their own k-mesh, these sums have 0.47 states per eV and atom at the Fermi level.", "The resistivity times λ is 13.9 × 10⁻¹⁶ Ω m² along a, 19.1 along b and 39.2 along c, with a harmonic mean of 20.0."]}, "run_times": {"this_property": ["r²SCAN single point with band energies (7 atoms, 280 k-points, bands at 88 k-points): 20 s on 4 vCPUs (AMD EPYC).", "r²SCAN single point with band energies, 2 runs (7 atoms, 280 k-points): 19 s (bands at 216 k-points) and 22 s (bands at 320 k-points) on 16 vCPUs (AMD EPYC).", "BoltzTraP2, band interpolation and Boltzmann transport, 2 runs (7 atoms, 4 bands): 3 s (88 irreducible k-points) and 3 s (216 irreducible k-points) on 4 vCPUs (AMD EPYC).", "Together these used 13 vCPU-minutes."]}}